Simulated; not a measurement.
{"series": "O at the Σ17 (530)[001] symmetric tilt boundary of bcc metals", "what_changes": "the host", "about": "These values are gathered from the members' own records, and the series may have further members that aren't given here. A pair of members is compared in the methods that have both. The methods disagree on it if two put it in opposite orders, each by more than any stated margin, and it's otherwise too close to tell if one is within that margin. Signs are counted likewise. A percentage is null where the mean size is within the margin. Agreement between methods doesn't show that they're right.", "quantities": [{"quantity": "segregation energy, in eV: the guest's lowest form at the boundary less its lowest in the bulk, so negative where it's bound", "methods_and_checks": ["r²SCAN relaxations, from a learned potential's search, with the other methods as single points on those structures, scaled to their own lattices. They're at 0 K, with one guest in a small periodic cell. In our tests on 14 cases in metals, twice the area moved the lowest segregation energy by 0.04 eV on average (6% of the mean size, and at most 0.20 eV), and the change in the work of separation by 0.05 eV on average (5% of the mean size, and at most 0.39 eV). Harder searches on other potentials found a form over 0.05 eV lower, in the bulk or at the boundary, in none of 40 random cases, and on the faces in 1 of 40. This sort missed its lab check, of segregation energies in metals. Differences between guests' enthalpies in one metal were off by 0.43 eV, or 139% of their measured size. The median of three of our higher-energy boundaries stood for a polycrystal. Ours is the lowest site's energy at 0 K, while a measurement is made hot, and averages over many sites."], "members": [{"member": "Mo", "r²SCAN": -2.3, "PBEsol": -2.23, "RPBE": -2.09}, {"member": "W", "r²SCAN": -2.97, "PBEsol": -2.82, "RPBE": -2.75}], "agreement": {"margin": 0.05, "all methods": {"on_each_member's_sign": {"agree": 2, "disagree": 0}, "on_each_pair's_order": {"agree": 1, "disagree": 0}}, "PBEsol against r²SCAN": {"on_each_member's_sign": {"agree": 2, "disagree": 0}, "on_each_pair's_order": {"agree": 1, "disagree": 0}, "mean_difference": 0.11, "mean_absolute_difference_as_percent_of_the_mean_size": 4.2, "mean_absolute_difference_in_changes_between_members_as_percent_of_their_mean_size": 11.9}, "RPBE against r²SCAN": {"on_each_member's_sign": {"agree": 2, "disagree": 0}, "on_each_pair's_order": {"agree": 1, "disagree": 0}, "mean_difference": 0.215, "mean_absolute_difference_as_percent_of_the_mean_size": 8.2, "mean_absolute_difference_in_changes_between_members_as_percent_of_their_mean_size": 1.5}}}, {"quantity": "change in the ideal work of separation, in eV for each guest, when the boundary is parted into two free faces, with the guest in its lowest form on or just under either face", "methods_and_checks": ["r²SCAN relaxations, from a learned potential's search, with the other methods as single points on those structures, scaled to their own lattices. They're at 0 K, with one guest in a small periodic cell. In our tests on 14 cases in metals, twice the area moved the lowest segregation energy by 0.04 eV on average (6% of the mean size, and at most 0.20 eV), and the change in the work of separation by 0.05 eV on average (5% of the mean size, and at most 0.39 eV). Harder searches on other potentials found a form over 0.05 eV lower, in the bulk or at the boundary, in none of 40 random cases, and on the faces in 1 of 40. This sort passed its lab check, of the sign of a guest's effect on cohesion in metals. Most of those measurements are loose, and the size of the change is unchecked."], "members": [{"member": "Mo", "r²SCAN": -2.32, "PBEsol": -2.23, "RPBE": -2.44}, {"member": "W", "r²SCAN": -2.88, "PBEsol": -2.72, "RPBE": -2.89}], "agreement": {"margin": 0.05, "all methods": {"on_each_member's_sign": {"agree": 2, "disagree": 0}, "on_each_pair's_order": {"agree": 1, "disagree": 0}}, "PBEsol against r²SCAN": {"on_each_member's_sign": {"agree": 2, "disagree": 0}, "on_each_pair's_order": {"agree": 1, "disagree": 0}, "mean_difference": 0.125, "mean_absolute_difference_as_percent_of_the_mean_size": 4.8, "mean_absolute_difference_in_changes_between_members_as_percent_of_their_mean_size": 12.5}, "RPBE against r²SCAN": {"on_each_member's_sign": {"agree": 2, "disagree": 0}, "on_each_pair's_order": {"agree": 1, "disagree": 0}, "mean_difference": -0.065, "mean_absolute_difference_as_percent_of_the_mean_size": 2.5, "mean_absolute_difference_in_changes_between_members_as_percent_of_their_mean_size": 19.6}}}]}